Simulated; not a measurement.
{"subject": "Segregation of Sn to the Σ13 (31-40)[0001] symmetric tilt boundary of Ru (hcp)", "series": ["Guests at the Σ13 (31-40)[0001] symmetric tilt boundary of Ru (hcp), in which the guest changes", "Sn at the grain boundaries of Ru (hcp), in which the boundary changes", "Sn at the Σ13 (31-40)[0001] symmetric tilt boundary of hcp metals, in which the host changes"], "method": "Plane-wave PAW r²SCAN, at a cutoff of 450 eV, with no spin–orbit coupling, zero-point energy or entropy. The periodic cell has 144 sites and one guest for every 0.83 nm² of the boundary, 8.5 Å from its images. Its size is fixed, and its second boundary, whose atoms are held, is 12.0 Å away. The learned potential PET-MAD proposed forms at the boundary from 26 starts. r²SCAN relaxed 7 of those forms, mostly the likeliest to be lowest. The perfect crystal, in a cell of 96 sites, was searched likewise. The starts had the guest both on sites and in holes, and an atom that it replaces goes to the perfect crystal. A guest beside a vacancy wasn't tried, and a large one may lie lower there. Relaxations ran to 0.015 eV/Å, looser than the program's default, on 5 k-points with a Gaussian smearing of 0.25 eV. Each energy is a single point on 30 k-points, at a smearing of 0.15 eV, with a search for lower electronic states, extrapolated to no smearing. In those the program solves a few k-points and interpolates to the rest, which isn't its default, and the search's trials take a coarser mesh. The other cells' meshes are about as dense. The other methods are such single points on r²SCAN's lowest structures, scaled to their own volume of Ru: PBEsol (360 eV, lengths × 0.9954) and RPBE (360 eV, lengths × 1.0116). Neighbours are an element's atoms up to 1.25 times as far as its nearest. A segregation energy is a form's energy less that of the guest's lowest form in the perfect crystal, so a negative one means that the boundary binds it. Whether the guest would dissolve or precipitate isn't tested.", "known_errors": "In our tests on 14 cases in metals, twice the area moved the lowest segregation energy by 0.04 eV on average (6% of the mean size, and at most 0.20 eV), and the change in the work of separation by 0.05 eV on average (5% of the mean size, and at most 0.39 eV). Harder searches on other potentials found a form over 0.05 eV lower, in the bulk or at the boundary, in none of 40 random cases, and on the faces in 1 of 40.", "lab_check": "This sort missed its lab check, of segregation energies in metals. Differences between guests' enthalpies in one metal were off by 0.43 eV, or 139% of their measured size. The median of three of our higher-energy boundaries stood for a polycrystal. Ours is the lowest site's energy at 0 K, while a measurement is made hot, and averages over many sites.", "clean_boundary": {"method": "r²SCAN", "crystal": "hcp", "sigma": 13, "disorientation_deg": 27.8, "work_of_separation_J_m2": 5.06, "roomiest_hole_radius_A": 1.99, "roomiest_hole_radius_in_the_bulk_A": 1.89, "repeat_in_coincidence_cells": 1, "found_by": "A search of 13,219 trials on interatomic potentials, ranked by the learned PET-MAD, varied the grains' slide, the boundary's number of atoms and its repeat, at the crystal's composition. r²SCAN relaxed the lowest candidates, and this is the lowest of those that ended soundly, or the simplest that ties with it."}, "in_the_perfect_crystal": [{"form": "in place of Ru", "r²SCAN": {"site_without_the_guest": {"neighbours": "12 Ru at a mean 2.67 Å", "Voronoi_volume_A3": 13.5}, "guest_to_neighbours_A": {"Ru": [2.72, 2.72, 2.72, 2.72, 2.72, 2.72, 2.76, 2.76, 2.76, 2.76, 2.76, 2.77]}, "guest_Voronoi_volume_A3": 14.5, "largest_move_of_the_host_A": 0.08, "guest_Bader_charge_e": 0.64}}], "at_the_boundary": [{"form": "in place of Ru, 1.0 Å from the plane (the roomiest site)", "such_places_per_nm2": 4.81, "r²SCAN": {"site_without_the_guest": {"neighbours": "13 Ru at a mean 2.85 Å", "Voronoi_volume_A3": 15.9}, "guest_to_neighbours_A": {"Ru": [2.7, 2.73, 2.83, 2.83, 2.84, 2.84, 2.88, 2.88, 2.88, 3.08, 3.09, 3.09, 3.1, 3.36]}, "guest_Voronoi_volume_A3": 16.8, "largest_move_of_the_host_A": 0.09, "guest_Bader_charge_e": 0.6, "segregation_energy_eV": -1.17}}, {"form": "in place of Ru, 0.9 Å from the plane", "such_places_per_nm2": 4.81, "r²SCAN": {"site_without_the_guest": {"neighbours": "11 Ru at a mean 2.75 Å", "Voronoi_volume_A3": 14.9}, "guest_to_neighbours_A": {"Ru": [2.57, 2.68, 2.69, 2.82, 2.83, 2.83, 2.87, 2.87, 2.91, 2.99, 3.0, 3.01]}, "guest_Voronoi_volume_A3": 16.0, "largest_move_of_the_host_A": 0.12, "guest_Bader_charge_e": 0.55, "segregation_energy_eV": -0.87}}, {"form": "in place of Ru, 0.7 Å from the plane", "such_places_per_nm2": 4.81, "r²SCAN": {"site_without_the_guest": {"neighbours": "11 Ru at a mean 2.66 Å", "Voronoi_volume_A3": 13.8}, "guest_to_neighbours_A": {"Ru": [2.66, 2.67, 2.7, 2.7, 2.73, 2.73, 2.76, 2.81, 2.81, 2.81, 2.84]}, "guest_Voronoi_volume_A3": 15.2, "largest_move_of_the_host_A": 0.14, "guest_Bader_charge_e": 0.57, "segregation_energy_eV": -0.69}}, {"form": "in place of Ru, 0.6 Å from the plane", "such_places_per_nm2": 4.81, "r²SCAN": {"site_without_the_guest": {"neighbours": "9 Ru at a mean 2.60 Å", "Voronoi_volume_A3": 13.9}, "guest_to_neighbours_A": {"Ru": [2.5, 2.58, 2.63, 2.65, 2.65, 2.67, 2.69, 2.69, 2.83]}, "guest_Voronoi_volume_A3": 15.0, "largest_move_of_the_host_A": 0.16, "guest_Bader_charge_e": 0.56, "segregation_energy_eV": -0.63}}, {"form": "in place of Ru, 2.2 Å from the plane", "such_places_per_nm2": 4.81, "r²SCAN": {"site_without_the_guest": {"neighbours": "12 Ru at a mean 2.73 Å", "Voronoi_volume_A3": 14.2}, "guest_to_neighbours_A": {"Ru": [2.59, 2.68, 2.71, 2.71, 2.79, 2.79, 2.85, 2.85, 2.88, 2.98, 2.99, 3.04]}, "guest_Voronoi_volume_A3": 15.8, "largest_move_of_the_host_A": 0.3, "guest_Bader_charge_e": 0.59, "segregation_energy_eV": -0.62}}, {"form": "in place of Ru, 2.5 Å from the plane", "such_places_per_nm2": 4.81, "r²SCAN": {"site_without_the_guest": {"neighbours": "11 Ru at a mean 2.68 Å", "Voronoi_volume_A3": 14.3}, "guest_to_neighbours_A": {"Ru": [2.61, 2.69, 2.72, 2.72, 2.79, 2.79, 2.8, 2.8, 2.86, 2.89, 2.93]}, "guest_Voronoi_volume_A3": 15.8, "largest_move_of_the_host_A": 0.2, "guest_Bader_charge_e": 0.63, "segregation_energy_eV": -0.55}}, {"form": "in place of Ru, 1.8 Å from the plane (the tightest site)", "such_places_per_nm2": 4.81, "r²SCAN": {"site_without_the_guest": {"neighbours": "11 Ru at a mean 2.64 Å", "Voronoi_volume_A3": 13.3}, "guest_to_neighbours_A": {"Ru": [2.49, 2.6, 2.62, 2.67, 2.67, 2.74, 2.82, 2.82, 2.82, 2.82, 2.92]}, "guest_Voronoi_volume_A3": 14.6, "largest_move_of_the_host_A": 0.16, "guest_Bader_charge_e": 0.62, "segregation_energy_eV": -0.33}}], "lowest_form": {"segregation_energy_eV": {"r²SCAN": -1.17, "PBEsol": -1.22, "RPBE": -1.12}, "agreement": "The methods agree on the sign. In r²SCAN, PBEsol and RPBE the boundary binds the guest. They span 0.10 eV, or 8% of the largest."}, "cohesion": {"method": "The cell is parted at the weakest cut that was found for the clean boundary (others may be as weak) by 13 Å of vacuum, with a dipole correction, and relaxed. The change in the work of separation is the guest's energy on the faces less that in its lowest form at the boundary (Rice and Wang's measure), so a positive one strengthens it and a negative one embrittles it. This is ideal brittle parting, with no plasticity, and it matters only as far as the guest gathers there. r²SCAN relaxed 4 of the potential's forms on the faces.", "lab_check": "This sort passed its lab check, of the sign of a guest's effect on cohesion in metals. Most of those measurements are loose, and the size of the change is unchecked.", "doubts": ["Some of these results are doubtful; see the notes after them."], "with_the_guest_in_its_lowest_form_on_or_just_under_either_face": {"form": "added, 0.9 Å beyond the outermost plane of a face", "r²SCAN": {"guest_to_neighbours_A": {"Ru": [2.76, 2.76, 2.78, 2.78, 2.8, 2.97, 2.97]}, "largest_move_of_the_host_A": 0.11, "guest_Bader_charge_e": 0.27, "change_in_work_function_eV": 0.11, "segregation_energy_eV": -2.99}, "change_in_work_of_separation_eV_per_guest": {"r²SCAN": -1.82, "PBEsol": -1.91, "RPBE": -1.69}, "at_this_coverage": {"r²SCAN": {"J_m2": -0.35, "percent_of_the_clean_work": -6.9}}, "agreement": "The methods agree on the sign. In r²SCAN, PBEsol and RPBE it lowers the work of separation of the boundary. They span 0.22 eV, or 12% of the largest."}, "with_the_guest_left_where_that_cut_finds_it": {"form": "in place of Ru, 0.3 Å beneath the outermost plane of a face, though open to the vacuum", "r²SCAN": {"site_without_the_guest": {"neighbours": "8 Ru at a mean 2.64 Å"}, "guest_off_that_site_A": 0.45, "guest_to_neighbours_A": {"Ru": [2.77, 2.78, 2.78, 2.78, 2.79, 2.79, 3.04, 3.06]}, "largest_move_of_the_host_A": 0.05, "guest_Bader_charge_e": 0.35, "change_in_work_function_eV": -0.08, "segregation_energy_eV": -2.49}, "change_in_work_of_separation_eV_per_guest": {"r²SCAN": -1.33, "PBEsol": -1.35, "RPBE": -1.21}, "at_this_coverage": {"r²SCAN": {"J_m2": -0.26, "percent_of_the_clean_work": -5.1}}, "agreement": "The methods agree on the sign. In r²SCAN, PBEsol and RPBE it lowers the work of this parting, which isn't the easiest. They span 0.14 eV, or 10% of the largest."}, "notes_on_the_results": {"doubts": ["In r²SCAN and RPBE, on the faces, the cell without the guest is magnetic, which may be an artefact."]}}, "structure": {"about": "The lowest form at the boundary, relaxed in r²SCAN, in Å, from the guest outwards. The boundary is normal to z.", "cell": [[8.525, 0.0, 0.0], [4.262, 9.75, 0.0], [0.0, 0.0, 23.99]], "atoms": "Sn 0.00 0.00 0.00; Ru 0.00 -2.70 0.15; Ru 0.00 2.26 1.52; Ru 2.17 1.10 -1.45; Ru -2.17 1.10 -1.45; Ru -2.19 -1.49 -1.03; Ru 2.19 -1.49 -1.03; Ru -2.18 0.71 1.74; Ru 2.18 0.71 1.74; Ru 0.00 2.64 -1.16; Ru 2.16 -1.71 1.39; Ru -2.16 -1.71 1.39; Ru 0.00 -1.87 -2.46; Ru 0.00 0.75 -3.01; Ru 0.00 0.38 3.34; Ru 0.00 -2.23 2.78; Ru -2.13 3.17 0.25; Ru 2.13 3.17 0.25; Ru 2.14 -0.72 -3.52; Ru -2.14 -0.72 -3.52; Ru -4.26 0.00 -0.20; Ru 2.13 -1.08 3.87; Ru -2.13 -1.08 3.87; Ru 2.14 -4.15 -0.06; Ru -2.14 -4.14 -0.06; Ru 0.00 -4.51 -1.68; Ru 2.14 3.42 2.64; Ru -2.14 3.42 2.64; Ru 2.13 -3.38 -2.78; Ru -2.13 -3.38 -2.78; Ru 2.13 3.79 -2.23; Ru -2.13 3.79 -2.23; Ru 2.13 1.88 -4.07; Ru -2.13 1.88 -4.07; Ru 0.00 3.38 -3.73; Ru -4.26 -2.67 0.16; Ru 4.26 2.24 1.49; Ru 0.00 3.03 4.07; Ru 2.13 1.53 4.41; Ru -2.13 1.53 4.41; Ru 4.26 2.64 -1.15; Ru 0.00 -1.13 -5.02; Ru 4.26 0.75 -2.96; Ru -4.26 -1.87 -2.44; Ru 2.13 -3.75 3.05; Ru -2.13 -3.75 3.05; Ru 4.26 0.37 3.34; Ru 0.00 -1.49 5.36; Ru -4.26 -2.24 2.79; Ru 0.00 -3.76 -4.27; Ru 0.00 1.48 -5.57; Ru 0.00 1.12 5.91; Ru 0.00 -4.12 4.57; Ru 2.13 -2.64 -5.38; Ru -2.13 -2.64 -5.38; Ru -4.26 -4.53 -1.69; Ru 2.13 0.00 -6.12; Ru -2.13 0.00 -6.12; Ru 4.26 3.38 -3.73; Ru 4.26 3.03 4.06; Ru -4.26 -1.13 -5.02; Ru -4.26 -4.86 1.83; Ru 4.26 4.87 1.82; Ru 2.13 -3.00 5.69; Ru -2.13 -3.00 5.69; Ru 2.13 -0.36 6.44; Ru -2.13 -0.36 6.45; Ru -2.13 4.51 -4.82; Ru 2.13 4.51 -4.82; Ru 2.13 4.16 5.15; Ru -2.13 4.16 5.15; Ru -4.26 -1.49 5.36; Ru -4.26 -3.76 -4.28; Ru 4.26 1.49 -5.57; Ru 4.26 1.13 5.91; Ru 2.13 2.61 -6.66; Ru -2.13 2.61 -6.66; Ru -4.26 -4.12 4.57; Ru 0.00 -3.04 -6.87; Ru 0.00 4.12 -6.33; Ru 0.00 -0.39 -7.62; Ru 0.00 3.76 6.64; Ru 2.13 2.25 7.00; Ru -2.13 2.25 7.00; Ru 0.00 -3.39 7.20; Ru 0.00 -0.75 7.96; Ru 0.00 2.20 -8.15; Ru 2.13 -1.90 -7.95; Ru -2.13 -1.90 -7.95; Ru -4.26 -3.04 -6.87; Ru 4.26 4.12 -6.33; Ru 0.00 1.84 8.50; Ru -4.26 -0.39 -7.61; Ru 4.26 3.75 6.64; Ru 2.13 -2.26 8.28; Ru -2.13 -2.26 8.28; Ru 2.13 -4.50 -7.44; Ru -2.13 -4.50 -7.44; Ru 2.13 0.76 -8.71; Ru -2.13 0.76 -8.71; Ru -4.26 -3.39 7.20; Ru -4.26 -0.75 7.96; Ru 2.13 0.38 9.07; Ru -2.13 0.38 9.07; Ru 2.13 -4.87 7.74; Ru -2.13 -4.87 7.74; Ru 4.26 2.20 -8.15; Ru 0.00 -2.28 -9.36; Ru 4.26 1.84 8.50; Ru 2.13 3.36 -9.22; Ru -2.13 3.36 -9.22; Ru 0.00 -2.67 9.77; Ru 0.00 -4.87 -8.97; Ru 2.13 2.98 9.58; Ru -2.13 2.98 9.58; Ru 0.00 4.49 9.24; Ru 0.00 0.37 -10.31; Ru -4.26 -2.28 -9.36; Ru 0.00 0.00 10.60; Ru 2.13 -1.11 -10.51; Ru -2.13 -1.11 -10.51; Ru 0.00 2.82 -10.62; Ru -4.26 -2.67 9.77; Ru -4.26 -4.87 -8.97; Ru 2.13 -3.75 -10.20; Ru -2.13 -3.75 -10.20; Ru 4.26 4.49 9.24; Ru 2.13 -1.51 10.85; Ru -2.13 -1.51 10.85; Ru 4.26 0.37 -10.31; Ru 0.00 2.59 10.99; Ru 2.13 -4.12 10.33; Ru -2.13 -4.12 10.33; Ru 4.26 0.00 10.60; Ru 4.26 2.82 -10.62; Ru 0.00 -2.06 -11.75; Ru 4.26 2.59 10.99; Ru 2.13 1.12 11.83; Ru -2.13 1.12 11.83; Ru 2.13 3.77 -11.85; Ru -2.13 3.77 -11.85; Ru -4.26 -2.06 -11.75; Ru 0.00 -4.50 11.94; Ru -4.26 -4.50 11.94"}, "run_times": ["relaxations with the learned potential PET-MAD, which propose the guest's sites, 3 runs (96 to 144 atoms): 122 to 264 s each on 16 vCPUs (AMD EPYC, Intel Xeon).", "r²SCAN relaxation, 13 runs (96 to 144 atoms): 79 to 1,381 s each on 8 vCPUs (AMD EPYC, Intel Xeon).", "r²SCAN single point, with a search for lower electronic states, in the DFT code, 2 runs (96 atoms): 659 to 1,020 s each on 8 vCPUs (AMD EPYC).", "PBEsol stresses of the perfect crystal, for its lattice, in the DFT code (2 atoms): 13 s on 16 vCPUs (AMD EPYC).", "PBEsol single point, with a search for lower electronic states, in the DFT code, 2 runs (96 atoms): 295 to 375 s each on 8 vCPUs (AMD EPYC).", "RPBE stresses of the perfect crystal, for its lattice, in the DFT code (2 atoms): 13 s on 16 vCPUs (AMD EPYC).", "RPBE single point, with a search for lower electronic states, in the DFT code, 2 runs (96 atoms): 255 to 399 s each on 8 vCPUs (AMD EPYC).", "r²SCAN single point, with a search for lower electronic states, in the DFT code, 8 runs (144 atoms): 880 to 2,327 s each on 16 vCPUs (AMD EPYC, Intel Xeon).", "PBEsol single point, with a search for lower electronic states, in the DFT code, 3 runs (144 to 145 atoms): 25 to 42 s each on one H100.", "PBEsol single point, with a search for lower electronic states, in the DFT code, 2 runs (144 atoms): 25 to 36 s each on one H200.", "RPBE single point, with a search for lower electronic states, in the DFT code, 3 runs (144 to 145 atoms): 38 to 84 s each on one H100.", "RPBE single point, with a search for lower electronic states, in the DFT code, 2 runs (144 atoms): 23 to 73 s each on one H200.", "r²SCAN relaxation (144 atoms): 37 s on one H200.", "r²SCAN relaxation, 4 runs (144 to 145 atoms): 1,579 to 1,920 s each on 16 vCPUs (AMD EPYC).", "r²SCAN relaxation (144 atoms): 62 s on one H100.", "r²SCAN single point, with a search for lower electronic states, in the DFT code (144 atoms): 160 s on one H200.", "r²SCAN single point, with a search for lower electronic states, in the DFT code, 3 runs (144 to 145 atoms): 190 to 331 s each on one H100."]}